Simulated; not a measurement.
{"formula": "FrLiMgTe2", "space_group": "I-4m2", "property": "band gap", "method": {"name": "HSE06, without phonons or spin–orbit coupling, but for the values that name the coupling", "program": "dft", "known_error": "In our tests on 150 semiconductors to which it gave 1 to 4 eV, HSE06 missed the measured gap by 0.3 eV on average, and was up to about 1 eV too narrow in ionic ones."}, "notes": ["The change that spin–orbit coupling makes to the gap is from HSE06 made self-consistent with it.", "In our tests on 16 gaps under 4 eV, HSE06 with the coupling was 0.2 eV narrower than measured on average, and it can be 1 eV narrower in an ionic crystal.", "The remaining notes are on the crystal's structure and ground state.", "Nearly all the compounds of Fr from which the hull is built are copies of like elements' compounds, so a missing competing phase is likelier than usual."], "structure": {"cell": {"a": 4.639, "c": 15.756}, "sites": [["Fr", "2a", 0, 0, 0], ["Li", "2c", 0, 0.5, 0.25], ["Mg", "2d", 0, 0.5, 0.75], ["Te", "4e", 0, 0, 0.3508]], "relaxed_in": "r²SCAN+rVV10", "starting_structure": "a guess, made by putting other elements into another crystal's structure, with its cell estimated from like compounds, by learned potentials and a fit to DFT's volumes"}, "values": {"band_gap_eV": 3.16, "gap_type": "direct", "valence_top_at": "Γ", "conduction_bottom_at": "Γ", "least_direct_gap_eV": 3.16, "band_gap_with_spin_orbit_eV": 2.85, "least_direct_gap_with_spin_orbit_eV": 2.85}, "ground_state": {"method": "r²SCAN+rVV10", "program": "dft", "energy_above_hull_meV_per_atom": 0, "band_gap_eV": 2.88, "band_gap_with_spin_orbit_eV": 2.6, "magnetic_order": "none"}, "run_times": {"this_property": ["HSE06 single point with band energies, 2 runs (5 atoms): 9 s (32 k-points, bands at 1 k-point) and 18 s (75 k-points, bands at 4 k-points) on 16 vCPUs (Intel Xeon).", "HSE06+SOC single point with band energies (5 atoms, 32 k-points, bands at 1 k-point): 80 s on 32 vCPUs (Intel Xeon).", "Together these used 50 vCPU-minutes."]}}